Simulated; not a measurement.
{"property": "how strain changes a point defect's energies", "host": "polar Hf0.5Zr0.5O2 with its cations ordered", "formula": "HfZrO4", "defect": "Si on a site of Hf", "symbol": "Si_Hf", "method": "Plane-wave PAW DFT, in a supercell of 144 sites with one k-point away from Γ, Gaussian smearing of 0.01 eV and no symmetry, at 0 K and without vibrations, dispersion or spin–orbit coupling. Each charge starts from its own lowest site, structure and spin, which a search of many sites, rebonded shapes and random moves had found in r²SCAN and HSE06, without strain and with an older build. HSE06 relaxed the atoms to 0.005 eV/Å without strain, and to 0.01 at each strain of the series. DD-r²SCAN and r²SCAN each moved the atoms again, without strain. Each method has its own lattice and elastic constants, and its cutoff's middle is 510 eV in HSE06, 570 eV in DD-r²SCAN and 570 eV in r²SCAN. DD-r²SCAN is a dielectric-dependent global hybrid on r²SCAN, whose 20.5% of exact exchange is the inverse of r²SCAN's optical permittivity. Each relaxed cell was searched for lower electronic states, with an open shell's net spin held. A strained one starts from the unstrained structure and magnetic order, so another form may come lower under strain. Dipoles come from the stress less the perfect supercell's, averaged over the defect's own symmetry. Charged formation energies have Kumagai and Oba's correction, with r²SCAN's static permittivity and its slope in the strain. Their dipoles take the band edge's own slope, in place of the program's estimated offset.", "known_error": "Against measurements, and as a share of their mean size, HSE06 missed the volumes of 12 dopants in Si, Ge, GaAs and diamond by 20% on average, the pressure shifts of 16 levels in Si, Ge, GaAs and InP by 19%, and the traceless dipoles of 6 defects in Si and diamond by 26%, with every clear sign right. Most of those levels' shifts are largely the band's own. No other host was checked, and so no oxide or nitride.", "definitions": "Strain and stress are positive in tension. The conventional cell's a lies along x and its b in the plane of x and y, and tensors are listed as xx, yy, zz, yz, xz and xy. The elastic dipole is minus the formation energy's slope in the strain, with the atoms' chemical potentials fixed. The relaxation volume is that energy's slope in the pressure, where 1 Å³ is 6.24 meV/GPa. It's the crystal's change of volume at a fixed number of sites. An atom's listed neighbours are only its nearest, and may leave out bonds that are over about a tenth longer. A charged defect's values depend on where its electrons go, and have the Fermi level tied to the valence band's top unless they name the conduction band. Where a strain splits either edge, dipoles and slopes take its mean, while the series takes the highest valence state and the lowest conduction one. Under biaxial strain the crystal is a film on the named plane with a free face, and under uniaxial stress a bar along the named direction with free sides, both by linear elasticity. The values hold only for the printed form and its copies under the host's symmetry. Any form on an unlike site or along an unlike bond wasn't strained, though it can lie close in energy and have slopes of the other sign.", "notes": ["By the search it can also take the charge -2, at which it wasn't strained.", "All the methods share a supercell and k-point that needn't have the host's symmetry. Where an unpaired electron has nearly equal orbitals to choose from, that can pick one or turn the dipole."], "host_crystal": {"space_group": "Pc", "a_b_c_Å": {"HSE06": [5.256, 5.046, 5.072], "DD-r²SCAN": [5.242, 5.034, 5.059], "r²SCAN": [5.265, 5.051, 5.078]}, "β_in_HSE06_degrees": 90.2, "volume_per_atom_Å3": {"HSE06": 11.21, "DD-r²SCAN": 11.13, "r²SCAN": 11.25}, "bulk_modulus_GPa": {"HSE06": 215, "DD-r²SCAN": 227, "r²SCAN": 214}, "elastic_constants_in_HSE06_GPa": {"C11": 370, "C12": 141, "C13": 105, "C22": 415, "C23": 132, "C25": 3, "C33": 406, "C35": 3, "C44": 95, "C46": -2, "C55": 88, "C66": 130}, "band_gap_eV": {"HSE06": 5.63, "DD-r²SCAN": 6.36, "r²SCAN": 4.47}, "gap_under_pressure_meV_per_GPa": {"HSE06": 10.9, "DD-r²SCAN": 13.5, "r²SCAN": 13.0}, "dipole_to_add_per_unit_charge_for_the_conduction_band_in_HSE06_eV": [-0.3, 3.6, 4.3, 0.0, 0.6, 0.0]}, "states": [{"charge": 1, "net_spin_μB": 1, "structure_in_HSE06": {"point_group_within_0.04_Å": "1", "in_words": "One Si lies between the sites, with 4 O at 1.61 to 1.70 Å. A site of Hf, which in the perfect crystal has 7 neighbours at a mean 2.15 Å, is empty, with 1 O at 1.80 Å, 2 O at 1.96 to 2.08 Å and 4 O at 2.37 to 2.51 Å from its middle. The host's other largest moves are O by 0.33 Å. The largest moments, in μB, are 0.70 on O.", "nearest_atoms_Å": ["Si -0.40 -0.33 0.39", "O -0.43 -1.16 -0.99", "O 0.86 -0.72 1.34", "O -0.95 1.17 0.76", "O -1.57 -1.20 1.25", "O 1.62 1.81 -1.77", "O 1.70 1.78 0.97", "O 2.45 -0.72 -1.18", "O -1.34 1.50 -1.77"]}, "Bader_charges_and_volumes_in_HSE06": "Si +3.29 e and 3.1 Å³; the perfect host's Hf +2.78 e and 9.7 Å³; the perfect host's O -1.38 e and 11.9 Å³; the perfect host's Zr +2.74 e and 9.8 Å³", "elastic_dipole_eV": {"HSE06": [9.3, 6.1, 9.0, -5.3, 0.2, 1.7], "DD-r²SCAN": [9.2, 5.5, 8.5, -5.7, 0.5, 1.3], "r²SCAN": [9.4, 6.7, 9.0, -4.6, 0.2, 1.9]}, "relaxation_volume_Å3": {"HSE06": 6.2, "DD-r²SCAN": 5.6, "r²SCAN": 6.3}, "relaxation_volume_with_the_Fermi_level_at_the_conduction_band_Å3": {"HSE06": 7.9, "DD-r²SCAN": 7.7, "r²SCAN": 8.4}, "slopes_of_the_formation_energy": {"meV_per_%_of_biaxial_strain": {"(0 0 1)": {"HSE06": -102, "DD-r²SCAN": -96, "r²SCAN": -106}}, "meV_per_%_of_strain_under_uniaxial_stress": {"[1 0 0]": {"HSE06": -60, "DD-r²SCAN": -60, "r²SCAN": -58}}}}, {"charge": 0, "net_spin_μB": 0, "structure_in_HSE06": {"point_group_within_0.1_Å": "1", "in_words": "One Si lies between the sites, with 4 O at 1.61 to 1.70 Å. A site of Hf, which in the perfect crystal has 7 neighbours at a mean 2.15 Å, is empty, with 3 O at 1.86 to 2.07 Å and 4 O at 2.33 to 2.52 Å from its middle.", "nearest_atoms_Å": ["Si -0.40 -0.33 0.39", "O -0.51 -1.18 -0.98", "O 0.85 -0.71 1.34", "O -0.95 1.17 0.75", "O -1.58 -1.20 1.27", "O 2.18 -0.84 -1.34", "O 1.62 1.85 -1.75", "O 1.71 1.78 0.98", "O -1.34 1.50 -1.78"]}, "Bader_charges_and_volumes_in_HSE06": "Si +3.29 e and 3.1 Å³", "elastic_dipole_eV": {"HSE06": [10.4, 7.9, 8.5, -3.9, 0.4, 0.6], "DD-r²SCAN": [10.5, 8.1, 8.8, -4.0, 0.3, 0.6], "r²SCAN": [10.6, 8.2, 8.5, -3.7, 0.4, 0.6]}, "relaxation_volume_Å3": {"HSE06": 6.7, "DD-r²SCAN": 6.5, "r²SCAN": 6.9}, "slopes_of_the_formation_energy": {"meV_per_%_of_biaxial_strain": {"(0 0 1)": {"HSE06": -133, "DD-r²SCAN": -133, "r²SCAN": -137}}, "meV_per_%_of_strain_under_uniaxial_stress": {"[1 0 0]": {"HSE06": -67, "DD-r²SCAN": -65, "r²SCAN": -67}}}}, {"charge": -1, "net_spin_μB": 1, "structure_in_HSE06": {"point_group_within_0.04_Å": "1", "in_words": "One Si has 3 O at 1.67 to 1.70 Å, and lies 0.62 Å from a site of Hf, which in the perfect crystal has 7 neighbours at a mean 2.15 Å. The host's other largest moves are O by 0.31 Å. The largest moments, in μB, are 0.55 on Si.", "nearest_atoms_Å": ["Si 0.00 0.00 0.00", "O -1.00 1.15 -0.69", "O 0.30 0.48 1.58", "O 1.47 0.43 -0.74", "O 1.04 -2.12 -1.48"]}, "Bader_charges_and_volumes_in_HSE06": "Si +2.51 e and 7.5 Å³", "elastic_dipole_eV": {"HSE06": [2.6, 6.6, 4.5, 0.8, 0.3, -0.2], "DD-r²SCAN": [3.1, 7.0, 4.8, 0.7, 0.2, -0.3], "r²SCAN": [2.6, 6.3, 4.5, 0.8, 0.2, -0.3]}, "relaxation_volume_Å3": {"HSE06": 3.2, "DD-r²SCAN": 3.4, "r²SCAN": 3.2}, "relaxation_volume_with_the_Fermi_level_at_the_conduction_band_Å3": {"HSE06": 1.5, "DD-r²SCAN": 1.2, "r²SCAN": 1.1}, "slopes_of_the_formation_energy": {"meV_per_%_of_biaxial_strain": {"(0 0 1)": {"HSE06": -65, "DD-r²SCAN": -72, "r²SCAN": -62}}, "meV_per_%_of_strain_under_uniaxial_stress": {"[1 0 0]": {"HSE06": 1, "DD-r²SCAN": -1, "r²SCAN": 0}}}}], "levels": [{"transition": "(+1/0)", "above_the_valence_band_eV": {"HSE06": 1.04, "DD-r²SCAN": 1.46, "r²SCAN": 0.37}, "growth_of_its_distance_from_the_valence_band_meV_per_GPa": {"HSE06": 4, "DD-r²SCAN": 6, "r²SCAN": 3}, "growth_of_its_distance_from_the_conduction_band_meV_per_GPa": {"HSE06": 7, "DD-r²SCAN": 8, "r²SCAN": 10}}, {"transition": "(0/-1)", "above_the_valence_band_eV": {"HSE06": 4.92, "DD-r²SCAN": 5.25, "r²SCAN": 4.0}, "growth_of_its_distance_from_the_valence_band_meV_per_GPa": {"HSE06": -22, "DD-r²SCAN": -19, "r²SCAN": -23}, "growth_of_its_distance_from_the_conduction_band_meV_per_GPa": {"HSE06": 33, "DD-r²SCAN": 33, "r²SCAN": 36}}], "agreement_of_the_methods": "Each of the defect's volumes and slopes has 3 methods. Of the 14 that aren't close to zero, they agree on every sign, and their range is a median 9% of the largest size. They agree on the order of the charges' volumes.", "series_in_HSE06": {"hydrostatic_pressure": {"volume_change_%": [-1.5, 0.0, 1.5], "pressure_GPa": [3.38, 0.0, -3.06], "band_gap_eV": [5.668, 5.627, 5.598], "charge_+1": {"change_in_formation_energy_meV": [121, 0, -131], "the_same_at_the_conduction_band_meV": [162, 0, -160], "mean_distance_from_Si_to_its_4_nearest_O_Å": [1.64, 1.642, 1.645]}, "charge_0": {"change_in_formation_energy_meV": [133, 0, -138], "mean_distance_from_Si_to_its_4_nearest_O_Å": [1.641, 1.643, 1.645]}, "charge_-1": {"change_in_formation_energy_meV": [60, 0, -69], "mean_distance_from_Si_to_its_3_nearest_O_Å": [1.688, 1.685, 1.682]}, "(+1/0)_above_the_valence_band_eV": [1.054, 1.042, 1.035], "(0/-1)_above_the_valence_band_eV": [4.849, 4.922, 4.991]}, "biaxial_strain_on_(0 0 1)": {"strain_%": [-2.0, -1.0, 0.0, 1.0, 2.0], "stress_GPa": [-10.21, -4.89, 0.0, 4.36, 8.01], "volume_change_per_unit_strain": 1.42, "band_gap_eV": [5.648, 5.638, 5.627, 5.625, 5.643], "rise_of_the_valence_top_beyond_its_mean_slope_meV": [0, -1, 0, -4, -19], "charge_+1": {"change_in_formation_energy_meV": [160, 91, 0, -116, -257], "the_same_at_the_conduction_band_meV": [181, 102, 0, -117, -241], "mean_distance_from_Si_to_its_4_nearest_O_Å": [1.638, 1.64, 1.642, 1.645, 1.646]}, "charge_0": {"change_in_formation_energy_meV": [217, 121, 0, -145, -312], "mean_distance_from_Si_to_its_4_nearest_O_Å": [1.638, 1.641, 1.643, 1.645, 1.647]}, "charge_-1": {"change_in_formation_energy_meV": [55, 49, 0, -78, -175], "mean_distance_from_Si_to_its_3_nearest_O_Å": [1.694, 1.689, 1.685, 1.681, 1.677]}, "(+1/0)_above_the_valence_band_eV": [1.1, 1.072, 1.042, 1.013, 0.988], "(0/-1)_above_the_valence_band_eV": [4.759, 4.85, 4.922, 4.988, 5.058]}, "uniaxial_stress_along_[1 0 0]": {"strain_%": [-1.0, 0.0, 1.0], "stress_GPa": [-3.24, 0.0, 2.98], "volume_change_per_unit_strain": 0.55, "band_gap_eV": [5.607, 5.627, 5.648], "charge_+1": {"change_in_formation_energy_meV": [56, 0, -65], "the_same_at_the_conduction_band_meV": [36, 0, -44], "mean_distance_from_Si_to_its_4_nearest_O_Å": [1.642, 1.642, 1.643]}, "charge_0": {"change_in_formation_energy_meV": [61, 0, -73], "mean_distance_from_Si_to_its_4_nearest_O_Å": [1.642, 1.643, 1.643]}, "charge_-1": {"change_in_formation_energy_meV": [-4, 0, -4], "mean_distance_from_Si_to_its_3_nearest_O_Å": [1.685, 1.685, 1.685]}, "(+1/0)_above_the_valence_band_eV": [1.048, 1.042, 1.034], "(0/-1)_above_the_valence_band_eV": [4.856, 4.922, 4.991]}}, "run_times": ["HSE06 relaxation and search for lower states of the perfect supercell, in the DFT code (144 atoms): 38 s on one H100.", "HSE06 relaxation and search for lower states, in the DFT code, 3 runs (144 atoms): 31 to 50 s each on one H200.", "HSE06 relaxations and searches for lower states under strain of the perfect supercell, in the DFT code, 2 runs (144 atoms): 71 to 140 s each on one H200.", "HSE06 relaxations and searches for lower states under strain of the perfect supercell, in the DFT code (144 atoms): 72 s on one H100.", "HSE06 relaxations and searches for lower states under strain, in the DFT code, 2 runs (144 atoms): 246 to 264 s each on one H200.", "HSE06 relaxations and searches for lower states under strain, in the DFT code (144 atoms): 206 s on one H100.", "DD-r²SCAN relaxation and search for lower states of the perfect supercell, in the DFT code (144 atoms): 51 s on one H100.", "DD-r²SCAN relaxation and search for lower states, in the DFT code, 3 runs (144 atoms): 41 to 61 s each on one H200.", "r²SCAN relaxation and search for lower states of the perfect supercell, in the DFT code (144 atoms): 185 s on 8 vCPUs (AMD EPYC).", "r²SCAN relaxation and search for lower states, in the DFT code, 3 runs (144 atoms): 201 to 230 s each on 8 vCPUs (AMD EPYC)."]}